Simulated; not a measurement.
{"series": "Wet etching by HF₂⁻, with 3 further water molecules: Ge(GeH₃)–GeH₃, with OH or F on the centre", "what_changes": "the number of F groups on the centre", "about": "These values are gathered from the members' own records, and the series may have further members that aren't given here. A pair of members is compared in the methods that have both. The methods disagree on it if two put it in opposite orders, each by more than any stated margin, and it's otherwise too close to tell if one is within that margin. Signs are counted likewise. A percentage is null where the mean size is within the margin. Agreement between methods doesn't show that they're right.", "quantities": [{"quantity": "the free-energy barrier at 25 °C, in kJ/mol, as the largest rise from the separate reactants, their complex or an intermediate", "methods_and_checks": ["Each cluster is a free molecule, whose name gives the bond that breaks after a dash, or as atoms 1 and 2 of its SMILES, and one step's rate isn't a film's etch rate. The functionals' values are def2-TZVPD single points by PySCF 2.15.1, in SMD water unless another continuum is named, on B3LYP-D4's structures, which a learned potential proposed, and with B3LYP-D4's vibrations. Any CCSD(T) is Psi4 1.11's DLPNO, with MP2's correction to the basis limit and ωB97M-V's solvation. The separate reactants are the cluster alone, and the etchant with its waters, each at 1 mol/L but for water, which is pure. Every method's barrier is along the path whose top is the lowest found by ωB97M-V, though it may start from a minimum beside that path, and every method's highest free energy is on that same path, which needn't be the lowest by the other methods. These calculations missed their check against measurements. ωB97M-V's barriers are 13 kJ/mol (17%) off on average for molecules in water, and order 49 of 53 clearly different pairs rightly, but its differences are about as far off as the measured ones are large. Against films' etch rates it's 27 kJ/mol (30%) off for Si, Ge and their compounds, and 44 (54%) too low for metals' oxides. It orders only 24 of 35 clear pairs of films rightly, and wrongly makes nitride faster than silica in dilute HF, and Ge slower than Si in H₂O₂."], "members": [{"member": "Ge(GeH₃)(OH)₂–GeH₃", "note": "Associative.", "ωB97M-V": 120.8, "PBE0-D3(BJ)": 118.8, "r²SCAN-D4": 108.7, "LC-ωPBE-D3(BJ)": 142.9, "ωB97M-V in C-PCM": 112.6}, {"member": "Ge(GeH₃)(OH)F–GeH₃", "note": "Associative. Its record lists a doubt.", "ωB97M-V": 134.4, "PBE0-D3(BJ)": 132.1, "r²SCAN-D4": 122.7, "LC-ωPBE-D3(BJ)": 155.2, "ωB97M-V in C-PCM": 132.2}, {"member": "Ge(GeH₃)F₂–GeH₃", "note": "Associative. Its record lists a doubt.", "ωB97M-V": 137.6, "PBE0-D3(BJ)": 145.4, "r²SCAN-D4": 132.0, "LC-ωPBE-D3(BJ)": 161.4, "ωB97M-V in C-PCM": 126.1}], "agreement": {"margin": 4.0, "all methods": {"on_each_member's_sign": {"agree": 3, "disagree": 0}, "on_each_pair's_order": {"agree": 2, "disagree": 1}}, "PBE0-D3(BJ) against ωB97M-V": {"on_each_member's_sign": {"agree": 3, "disagree": 0}, "on_each_pair's_order": {"agree": 2, "disagree": 0, "too_close_to_tell": 1}, "mean_difference": 1.17, "mean_absolute_difference_as_percent_of_the_mean_size": 3.1, "mean_absolute_difference_in_changes_between_members_as_percent_of_their_mean_size": 60.1}, "r²SCAN-D4 against ωB97M-V": {"on_each_member's_sign": {"agree": 3, "disagree": 0}, "on_each_pair's_order": {"agree": 2, "disagree": 0, "too_close_to_tell": 1}, "mean_difference": -9.8, "mean_absolute_difference_as_percent_of_the_mean_size": 7.5, "mean_absolute_difference_in_changes_between_members_as_percent_of_their_mean_size": 38.7}, "LC-ωPBE-D3(BJ) against ωB97M-V": {"on_each_member's_sign": {"agree": 3, "disagree": 0}, "on_each_pair's_order": {"agree": 2, "disagree": 0, "too_close_to_tell": 1}, "mean_difference": 22.2, "mean_absolute_difference_as_percent_of_the_mean_size": 17.0, "mean_absolute_difference_in_changes_between_members_as_percent_of_their_mean_size": 17.9}, "ωB97M-V in C-PCM against ωB97M-V": {"on_each_member's_sign": {"agree": 3, "disagree": 0}, "on_each_pair's_order": {"agree": 2, "disagree": 0, "too_close_to_tell": 1}, "mean_difference": -7.3, "mean_absolute_difference_as_percent_of_the_mean_size": 5.6, "mean_absolute_difference_in_changes_between_members_as_percent_of_their_mean_size": 55.4}}}, {"quantity": "the path's highest free energy above the separate reactants at 25 °C, in kJ/mol", "methods_and_checks": ["Each cluster is a free molecule, whose name gives the bond that breaks after a dash, or as atoms 1 and 2 of its SMILES, and one step's rate isn't a film's etch rate. The functionals' values are def2-TZVPD single points by PySCF 2.15.1, in SMD water unless another continuum is named, on B3LYP-D4's structures, which a learned potential proposed, and with B3LYP-D4's vibrations. Any CCSD(T) is Psi4 1.11's DLPNO, with MP2's correction to the basis limit and ωB97M-V's solvation. The separate reactants are the cluster alone, and the etchant with its waters, each at 1 mol/L but for water, which is pure. Every method's barrier is along the path whose top is the lowest found by ωB97M-V, though it may start from a minimum beside that path, and every method's highest free energy is on that same path, which needn't be the lowest by the other methods. These calculations missed their check against measurements. ωB97M-V's barriers are 13 kJ/mol (17%) off on average for molecules in water, and order 49 of 53 clearly different pairs rightly, but its differences are about as far off as the measured ones are large. Against films' etch rates it's 27 kJ/mol (30%) off for Si, Ge and their compounds, and 44 (54%) too low for metals' oxides. It orders only 24 of 35 clear pairs of films rightly, and wrongly makes nitride faster than silica in dilute HF, and Ge slower than Si in H₂O₂."], "members": [{"member": "Ge(GeH₃)(OH)₂–GeH₃", "ωB97M-V": 120.8, "PBE0-D3(BJ)": 118.8, "r²SCAN-D4": 108.7, "LC-ωPBE-D3(BJ)": 142.9, "ωB97M-V in C-PCM": 112.6}, {"member": "Ge(GeH₃)(OH)F–GeH₃", "ωB97M-V": 134.4, "PBE0-D3(BJ)": 132.1, "r²SCAN-D4": 122.7, "LC-ωPBE-D3(BJ)": 155.2, "ωB97M-V in C-PCM": 132.2}, {"member": "Ge(GeH₃)F₂–GeH₃", "ωB97M-V": 137.6, "PBE0-D3(BJ)": 145.4, "r²SCAN-D4": 132.0, "LC-ωPBE-D3(BJ)": 161.4, "ωB97M-V in C-PCM": 126.1}], "agreement": {"margin": 4.0, "all methods": {"on_each_member's_sign": {"agree": 3, "disagree": 0}, "on_each_pair's_order": {"agree": 2, "disagree": 1}}, "PBE0-D3(BJ) against ωB97M-V": {"on_each_member's_sign": {"agree": 3, "disagree": 0}, "on_each_pair's_order": {"agree": 2, "disagree": 0, "too_close_to_tell": 1}, "mean_difference": 1.17, "mean_absolute_difference_as_percent_of_the_mean_size": 3.1, "mean_absolute_difference_in_changes_between_members_as_percent_of_their_mean_size": 60.1}, "r²SCAN-D4 against ωB97M-V": {"on_each_member's_sign": {"agree": 3, "disagree": 0}, "on_each_pair's_order": {"agree": 2, "disagree": 0, "too_close_to_tell": 1}, "mean_difference": -9.8, "mean_absolute_difference_as_percent_of_the_mean_size": 7.5, "mean_absolute_difference_in_changes_between_members_as_percent_of_their_mean_size": 38.7}, "LC-ωPBE-D3(BJ) against ωB97M-V": {"on_each_member's_sign": {"agree": 3, "disagree": 0}, "on_each_pair's_order": {"agree": 2, "disagree": 0, "too_close_to_tell": 1}, "mean_difference": 22.2, "mean_absolute_difference_as_percent_of_the_mean_size": 17.0, "mean_absolute_difference_in_changes_between_members_as_percent_of_their_mean_size": 17.9}, "ωB97M-V in C-PCM against ωB97M-V": {"on_each_member's_sign": {"agree": 3, "disagree": 0}, "on_each_pair's_order": {"agree": 2, "disagree": 0, "too_close_to_tell": 1}, "mean_difference": -7.3, "mean_absolute_difference_as_percent_of_the_mean_size": 5.6, "mean_absolute_difference_in_changes_between_members_as_percent_of_their_mean_size": 55.4}}}]}